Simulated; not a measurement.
{"series": "Adsorption of CoCp(CO)2 on the Cl-ended (100) faces of Si and Ge", "what_changes": "the share of Ge", "about": "These values are gathered from the members' own records, and the series may have further members that aren't given here. A pair of members is compared in the methods that have both. The methods disagree on it if two put it in opposite orders, each by more than any stated margin, and it's otherwise too close to tell if one is within that margin. Signs are counted likewise. A percentage is null where the mean size is within the margin. Agreement between methods doesn't show that they're right.", "quantities": [{"quantity": "adsorption energy, in eV", "methods_and_checks": ["Plane-wave PAW DFT, with one adsorbate in a periodic slab's cell. A learned potential proposed the poses, r²SCAN+rVV10 relaxed the best, and the other functionals took its lowest structure, which they relaxed again on metals and left as it was elsewhere, so another form may be lower in them. Each value is for the lowest structure found in which the adsorbate stays whole, counted from the clean slab and the free adsorbate, and is negative for binding. A member that reacted in every start, or in effect in its lowest structure, is missing. Reactions weren't searched for and no barrier was calculated, so a member with no remark on a lower product may be only metastable too. Members can also differ in their cell, as each one's coverage shows, and unlike surfaces in their slab's thickness and in how fully they're ended."], "members": [{"member": "Si(100)-(2×1), with one Cl on each dimer atom", "note": "0.8 per nm²; no bond to the surface; its class is unchecked against measurements", "r²SCAN+rVV10": -0.45, "rev-vdW-DF2": -0.39, "RPBE-D3": -0.39, "HSE06-D3": -0.45, "ωB97M-V": -0.47}, {"member": "Si₀.₅Ge₀.₅(100)-(2×1), with one Cl on each dimer atom", "note": "0.8 per nm²; no bond to the surface; its class is unchecked against measurements", "r²SCAN+rVV10": -0.47, "rev-vdW-DF2": -0.41, "RPBE-D3": -0.41, "HSE06-D3": -0.47, "ωB97M-V": -0.47}, {"member": "Ge(100)-(2×1), with one Cl on each dimer atom", "note": "0.8 per nm²; no bond to the surface; its class is unchecked against measurements", "r²SCAN+rVV10": -0.48, "rev-vdW-DF2": -0.42, "RPBE-D3": -0.42, "HSE06-D3": -0.46, "ωB97M-V": -0.44}], "agreement": {"margin": 0.05, "all methods": {"on_each_member's_sign": {"agree": 3, "disagree": 0}, "on_each_pair's_order": {"agree": 0, "disagree": 0, "too_close_to_tell": 3}}, "rev-vdW-DF2 against r²SCAN+rVV10": {"on_each_member's_sign": {"agree": 3, "disagree": 0}, "on_each_pair's_order": {"agree": 0, "disagree": 0, "too_close_to_tell": 3}, "mean_difference": 0.06, "mean_absolute_difference_as_percent_of_the_mean_size": 12.9, "mean_absolute_difference_in_changes_between_members_as_percent_of_their_mean_size": null}, "RPBE-D3 against r²SCAN+rVV10": {"on_each_member's_sign": {"agree": 3, "disagree": 0}, "on_each_pair's_order": {"agree": 0, "disagree": 0, "too_close_to_tell": 3}, "mean_difference": 0.06, "mean_absolute_difference_as_percent_of_the_mean_size": 12.9, "mean_absolute_difference_in_changes_between_members_as_percent_of_their_mean_size": null}, "HSE06-D3 against r²SCAN+rVV10": {"on_each_member's_sign": {"agree": 3, "disagree": 0}, "on_each_pair's_order": {"agree": 0, "disagree": 0, "too_close_to_tell": 3}, "mean_difference": 0.00667, "mean_absolute_difference_as_percent_of_the_mean_size": 1.4, "mean_absolute_difference_in_changes_between_members_as_percent_of_their_mean_size": null}, "ωB97M-V against r²SCAN+rVV10": {"on_each_member's_sign": {"agree": 3, "disagree": 0}, "on_each_pair's_order": {"agree": 0, "disagree": 0, "too_close_to_tell": 3}, "mean_difference": 0.00667, "mean_absolute_difference_as_percent_of_the_mean_size": 4.3, "mean_absolute_difference_in_changes_between_members_as_percent_of_their_mean_size": null}}}]}